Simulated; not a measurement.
{"property": "how strain changes a point defect's energies", "host": "β-Ga2O3", "formula": "Ga2O3", "defect": "an interstitial N", "symbol": "N_i", "method": "Plane-wave PAW DFT, in a supercell of 170 sites with one k-point away from Γ, Gaussian smearing of 0.01 eV and no symmetry, at 0 K and without vibrations, dispersion or spin–orbit coupling. Each charge starts from its own lowest site, structure and spin, which a search of many sites, rebonded shapes and random moves had found in r²SCAN and HSE06, without strain. HSE06 relaxed the atoms to 0.005 eV/Å without strain, and to 0.01 at each strain of the series. DD-r²SCAN and r²SCAN each moved the atoms again, without strain. Each method has its own lattice and elastic constants, and its cutoff's middle is 510 eV in HSE06, 570 eV in DD-r²SCAN and 570 eV in r²SCAN. DD-r²SCAN is a dielectric-dependent global hybrid on r²SCAN, whose 26.5% of exact exchange is the inverse of r²SCAN's optical permittivity. G₀W₀ gives only the slope of the host's gap, on r²SCAN's orbitals and lattice and among 4×2×2 k-points, and warned that its gap or screening isn't converged. Each relaxed cell was searched for lower electronic states, with an open shell's net spin held. A strained one starts from the unstrained structure and magnetic order, so another form may come lower under strain. Dipoles come from the stress less the perfect supercell's, averaged over the defect's own symmetry. Charged formation energies have Kumagai and Oba's correction, with r²SCAN's static permittivity and its slope in the strain. Their dipoles take the band edge's own slope, in place of the program's estimated offset.", "known_error": "Against measurements, and as a share of their mean size, HSE06 missed the volumes of 12 dopants in Si, Ge, GaAs and diamond by 20% on average, the pressure shifts of 16 levels in Si, Ge, GaAs and InP by 19%, and the traceless dipoles of 6 defects in Si and diamond by 26%, with every clear sign right. Most of those levels' shifts are largely the band's own. No other host was checked, and so no oxide or nitride.", "definitions": "Strain and stress are positive in tension. The conventional cell's a lies along x and its b in the plane of x and y, and tensors are listed as xx, yy, zz, yz, xz and xy. The elastic dipole is minus the formation energy's slope in the strain, with the atoms' chemical potentials fixed. The relaxation volume is that energy's slope in the pressure, where 1 Å³ is 6.24 meV/GPa. It's the crystal's change of volume at a fixed number of sites. An atom's listed neighbours are only its nearest, and may leave out bonds that are over about a tenth longer. A charged defect's values depend on where its electrons go, and have the Fermi level tied to the valence band's top unless they name the conduction band. Where a strain splits either edge, dipoles and slopes take its mean, while the series takes the highest valence state and the lowest conduction one. Under biaxial strain the crystal is a film on the named plane with a free face, and under uniaxial stress a bar along the named direction with free sides, both by linear elasticity. The values hold only for the printed form and its copies under the host's symmetry. Any form on an unlike site or along an unlike bond wasn't strained, though it can lie close in energy and have slopes of the other sign.", "notes": ["By the search it can also take the charge +2, +3 and +4, at which it wasn't strained.", "All the methods share a supercell and k-point that needn't have the host's symmetry. Where an unpaired electron has nearly equal orbitals to choose from, that can pick one or turn the dipole."], "host_crystal": {"space_group": "C2/m", "a_b_c_Å": {"HSE06": [12.279, 3.042, 5.808], "DD-r²SCAN": [12.163, 3.017, 5.77], "r²SCAN": [12.256, 3.04, 5.809]}, "β_in_HSE06_degrees": 103.8, "volume_per_atom_Å3": {"HSE06": 10.53, "DD-r²SCAN": 10.28, "r²SCAN": 10.51}, "bulk_modulus_GPa": {"HSE06": 181, "DD-r²SCAN": 197, "r²SCAN": 181}, "elastic_constants_in_HSE06_GPa": {"C11": 246, "C12": 127, "C13": 135, "C15": -19, "C22": 357, "C23": 81, "C25": 14, "C33": 358, "C35": 8, "C44": 52, "C46": 18, "C55": 76, "C66": 99}, "band_gap_eV": {"HSE06": 4.19, "DD-r²SCAN": 5.74, "r²SCAN": 3.02}, "gap_under_pressure_meV_per_GPa": {"HSE06": 46.3, "DD-r²SCAN": 44.7, "r²SCAN": 45.0, "G₀W₀": 53.8}, "dipole_to_add_per_unit_charge_for_the_conduction_band_in_HSE06_eV": [8.4, 7.8, 9.0, 0.0, -0.6, 0.0]}, "states": [{"charge": 1, "net_spin_μB": 2, "structure_in_HSE06": {"point_group_within_0.04_Å": "m", "in_words": "One N has 1 O at 1.21 Å and 2 Ga at 2.05 Å, and lies 0.24 Å from a site of O, which in the perfect crystal has 3 neighbours at a mean 1.91 Å. One O lies between the sites, with 1 N at 1.21 Å and 1 Ga at 2.01 Å. The host's other largest moves are Ga by 0.73 Å. The largest moments, in μB, are 0.95 on N and 0.64 on O.", "nearest_atoms_Å": ["O 0.34 0.00 -0.50", "N -0.34 0.00 0.50", "Ga -0.83 0.00 -2.14", "Ga -0.58 -1.65 1.69", "Ga -0.60 1.65 1.68"]}, "Bader_charges_and_volumes_in_HSE06": "N -0.16 e and 9.7 Å³; O -0.59 e and 10.3 Å³; the perfect host's Ga +2.01 e and 7.7 Å³; the perfect host's O -1.34 e and 12.4 Å³", "elastic_dipole_eV": {"HSE06": [11.2, 8.8, 20.3, 0.0, -2.4, 0.0], "DD-r²SCAN": [12.0, 9.6, 21.3, 0.0, -2.8, 0.0], "r²SCAN": [11.0, 8.6, 19.9, 0.0, -2.7, 0.0]}, "relaxation_volume_Å3": {"HSE06": 11.5, "DD-r²SCAN": 11.1, "r²SCAN": 11.2}, "relaxation_volume_with_the_Fermi_level_at_the_conduction_band_Å3": {"HSE06": 18.9, "DD-r²SCAN": 18.3, "r²SCAN": 18.4}, "slopes_of_the_formation_energy": {"meV_per_%_of_biaxial_strain": {"(0 0 1)": {"HSE06": -74, "DD-r²SCAN": -78, "r²SCAN": -67}}, "meV_per_%_of_strain_under_uniaxial_stress": {"[1 0 0]": {"HSE06": -13, "DD-r²SCAN": -13, "r²SCAN": -10}}}}, {"charge": 0, "net_spin_μB": 1, "structure_in_HSE06": {"point_group_within_0.04_Å": "1", "in_words": "One N has 1 O at 1.31 Å and 2 Ga at 1.89 to 1.94 Å, and lies 0.55 Å from a site of O, which in the perfect crystal has 3 neighbours at a mean 1.91 Å. One O lies between the sites, with 1 N at 1.31 Å and 1 Ga at 1.90 Å. The host's other largest moves are Ga by 0.36 Å. The largest moments, in μB, are 0.58 on N and 0.26 on O.", "nearest_atoms_Å": ["O -0.28 0.58 -0.13", "N 0.28 -0.58 0.13", "Ga 0.81 -0.25 1.91", "Ga 0.57 1.57 -1.52", "Ga 0.60 -1.77 -1.37"]}, "Bader_charges_and_volumes_in_HSE06": "N -0.52 e and 10.4 Å³; O -0.79 e and 10.3 Å³", "elastic_dipole_eV": {"HSE06": [9.3, 14.5, 13.4, -3.4, 1.3, -4.2], "DD-r²SCAN": [9.6, 15.5, 14.1, -3.4, 1.3, -4.7], "r²SCAN": [9.3, 14.5, 13.3, -3.3, 1.3, -4.4]}, "relaxation_volume_Å3": {"HSE06": 10.6, "DD-r²SCAN": 10.2, "r²SCAN": 10.6}, "slopes_of_the_formation_energy": {"meV_per_%_of_biaxial_strain": {"(0 0 1)": {"HSE06": -159, "DD-r²SCAN": -164, "r²SCAN": -157}}, "meV_per_%_of_strain_under_uniaxial_stress": {"[1 0 0]": {"HSE06": -12, "DD-r²SCAN": -10, "r²SCAN": -12}}}}, {"charge": -1, "net_spin_μB": 0, "structure_in_HSE06": {"point_group_within_0.1_Å": "m", "in_words": "One N has 1 O at 1.42 Å and 3 Ga at 1.91 to 1.99 Å, and lies on a site of O, which in the perfect crystal has 3 neighbours at a mean 1.91 Å. One O lies between the sites, with 1 N at 1.42 Å and 2 Ga at 1.99 Å.", "nearest_atoms_Å": ["O 0.71 0.00 -0.02", "N -0.71 0.00 0.02", "Ga -1.27 0.01 -1.80", "Ga 1.97 -1.45 0.48", "Ga 1.97 1.45 0.47", "Ga -1.16 -1.55 1.19", "Ga -1.15 1.55 1.19"]}, "Bader_charges_and_volumes_in_HSE06": "N -0.92 e and 10.6 Å³; O -0.92 e and 9.3 Å³", "elastic_dipole_eV": {"HSE06": [7.7, 8.9, 15.3, 0.0, -4.6, 0.0], "DD-r²SCAN": [8.5, 9.7, 16.3, 0.0, -4.9, 0.0], "r²SCAN": [8.5, 9.6, 15.6, 0.0, -4.3, 0.0]}, "relaxation_volume_Å3": {"HSE06": 8.9, "DD-r²SCAN": 8.7, "r²SCAN": 9.4}, "relaxation_volume_with_the_Fermi_level_at_the_conduction_band_Å3": {"HSE06": 1.5, "DD-r²SCAN": 1.6, "r²SCAN": 2.2}, "slopes_of_the_formation_energy": {"meV_per_%_of_biaxial_strain": {"(0 0 1)": {"HSE06": -67, "DD-r²SCAN": -72, "r²SCAN": -76}}, "meV_per_%_of_strain_under_uniaxial_stress": {"[1 0 0]": {"HSE06": 13, "DD-r²SCAN": 12, "r²SCAN": 9}}}}], "levels": [{"transition": "(+1/0)", "above_the_valence_band_eV": {"HSE06": 2.15, "DD-r²SCAN": 2.86, "r²SCAN": 1.34}, "growth_of_its_distance_from_the_valence_band_meV_per_GPa": {"HSE06": -5, "DD-r²SCAN": -6, "r²SCAN": -4}, "growth_of_its_distance_from_the_conduction_band_meV_per_GPa": {"HSE06": 51, "DD-r²SCAN": 51, "r²SCAN": 49}}, {"transition": "(0/-1)", "above_the_valence_band_eV": {"HSE06": 2.74, "DD-r²SCAN": 3.51, "r²SCAN": 1.85}, "growth_of_its_distance_from_the_valence_band_meV_per_GPa": {"HSE06": -11, "DD-r²SCAN": -9, "r²SCAN": -7}, "growth_of_its_distance_from_the_conduction_band_meV_per_GPa": {"HSE06": 57, "DD-r²SCAN": 54, "r²SCAN": 52}}], "agreement_of_the_methods": "Each of the defect's volumes and slopes has 3 methods. Of the 15 that aren't close to zero, they agree on every sign, and their range is a median 12% of the largest size. They agree on the order of the charges' volumes.", "series_in_HSE06": {"hydrostatic_pressure": {"volume_change_%": [-1.5, 0.0, 1.5], "pressure_GPa": [2.8, 0.0, -2.63], "band_gap_eV": [4.316, 4.19, 4.065], "charge_+1": {"change_in_formation_energy_meV": [196, 0, -192], "the_same_at_the_conduction_band_meV": [321, 0, -317], "mean_distance_from_N_to_its_1_nearest_O_Å": [1.21, 1.211, 1.213]}, "charge_0": {"change_in_formation_energy_meV": [182, 0, -177], "mean_distance_from_N_to_its_1_nearest_O_Å": [1.309, 1.309, 1.31]}, "charge_-1": {"change_in_formation_energy_meV": [156, 0, -146], "mean_distance_from_N_to_its_1_nearest_O_Å": [1.412, 1.415, 1.419]}, "(+1/0)_above_the_valence_band_eV": [2.141, 2.154, 2.168], "(0/-1)_above_the_valence_band_eV": [2.709, 2.735, 2.767]}, "biaxial_strain_on_(0 0 1)": {"strain_%": [-2.0, -1.0, 0.0, 1.0, 2.0], "stress_GPa": [-7.17, -3.62, 0.0, 3.62, 7.17], "volume_change_per_unit_strain": 1.39, "band_gap_eV": [4.386, 4.293, 4.19, 4.038, 3.861], "rise_of_the_valence_top_beyond_its_mean_slope_meV": [-2, -1, 0, 41, 98], "charge_+1": {"change_in_formation_energy_meV": [166, 77, 0, -27, -30], "the_same_at_the_conduction_band_meV": [362, 180, 0, -179, -359], "mean_distance_from_N_to_its_1_nearest_O_Å": [1.207, 1.209, 1.211, 1.213, 1.215]}, "charge_0": {"change_in_formation_energy_meV": [332, 162, 0, -156, -308], "mean_distance_from_N_to_its_1_nearest_O_Å": [1.309, 1.309, 1.309, 1.309, 1.309]}, "charge_-1": {"change_in_formation_energy_meV": [170, 76, 0, -104, -215], "mean_distance_from_N_to_its_1_nearest_O_Å": [1.406, 1.411, 1.415, 1.42, 1.423]}, "(+1/0)_above_the_valence_band_eV": [2.32, 2.239, 2.154, 2.025, 1.876], "(0/-1)_above_the_valence_band_eV": [2.574, 2.65, 2.735, 2.787, 2.829]}, "uniaxial_stress_along_[1 0 0]": {"strain_%": [-1.0, 0.0, 1.0], "stress_GPa": [-1.6, 0.0, 1.59], "volume_change_per_unit_strain": 0.39, "band_gap_eV": [4.221, 4.19, 4.157], "charge_+1": {"change_in_formation_energy_meV": [13, 0, -10], "the_same_at_the_conduction_band_meV": [44, 0, -44], "mean_distance_from_N_to_its_1_nearest_O_Å": [1.212, 1.211, 1.211]}, "charge_0": {"change_in_formation_energy_meV": [11, 0, -12], "mean_distance_from_N_to_its_1_nearest_O_Å": [1.309, 1.309, 1.309]}, "charge_-1": {"change_in_formation_energy_meV": [-7, 0, 14], "mean_distance_from_N_to_its_1_nearest_O_Å": [1.415, 1.415, 1.416]}, "(+1/0)_above_the_valence_band_eV": [2.152, 2.154, 2.152], "(0/-1)_above_the_valence_band_eV": [2.717, 2.735, 2.761]}}, "run_times": ["HSE06 relaxation and search for lower states of the perfect supercell, in the DFT code (170 atoms): 29 s on one H200.", "HSE06 relaxation and search for lower states, in the DFT code, 3 runs (171 atoms): 33 to 35 s each on one H200.", "HSE06 relaxations and searches for lower states under strain of the perfect supercell, in the DFT code, 2 runs (170 atoms): 53 to 57 s each on one H200.", "HSE06 relaxations and searches for lower states under strain of the perfect supercell, in the DFT code (170 atoms): 91 s on one H100.", "HSE06 relaxations and searches for lower states under strain, in the DFT code, 3 runs (171 atoms): 180 to 219 s each on one H200.", "DD-r²SCAN relaxation and search for lower states of the perfect supercell, in the DFT code (170 atoms): 42 s on one H200.", "DD-r²SCAN relaxation and search for lower states, in the DFT code, 3 runs (171 atoms): 39 to 49 s each on one H200.", "r²SCAN relaxation and search for lower states of the perfect supercell, in the DFT code (170 atoms): 139 s on 8 vCPUs (AMD EPYC).", "r²SCAN relaxation and search for lower states, in the DFT code, 3 runs (171 atoms): 239 to 393 s each on 8 vCPUs (AMD EPYC)."]}